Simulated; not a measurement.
{"material": "amorphous As₁₃Si₉S₅₅.₄Te₂₂.₆", "family": "chalcogenide glasses", "design": {"Ge": 0, "As": 13, "Sb": 0, "Si": 9, "Ga": 0, "chalcogens": {"S": 71, "Te": 29}}, "nominal_atomic_percent": {"As": 13, "Si": 9, "S": 55.38, "Te": 22.62}, "method": "One small cell of this glass, which a learned potential quenched from the melt. r²SCAN-D3 in the DFT code relaxed the atoms without spin, in a cell whose volume the potential had set, and HSE06 was run on the result. A gap lies between a cell's highest filled and lowest empty levels at Γ. The gap without tail states leaves about four orbitals per hundred atoms out of each band. The formation energy is from the elements' crystals, with no correction. The quench is many orders of magnitude faster than any real melt's, and the glass has no hydrogen or pores, so a deposited film may be denser or lighter. This composition may crystallise or unmix when it is really melted. In tests r²SCAN-D3 lowered the potential's resting cells by 20 to 75 meV/atom, so the potential's structures are approximate.", "check_against_measurements": "None of these values has been checked against measurements.", "atoms_in_the_cell": {"As": 10, "S": 43, "Si": 7, "Te": 18}, "shows_crystalline_order": false, "formation_energy_ev_per_atom": -0.156, "r2scan_gap_ev": 1.113, "r2scan_gap_without_tail_states_ev": 1.718, "hse06_gap_ev": 1.559, "hse06_gap_without_tail_states_ev": 2.264, "relaxation": {"converged": true, "steps": 26, "energy_change_ev": -3.104, "largest_force_left_ev_per_angstrom": 0.03}, "structure_from_the_learned_potential": {"cubic_cell_side_angstrom": 13.267, "positions_angstrom": {"As": [[6.505, 4.594, 8.26], [5.569, 9.232, 6.073], [11.996, 2.586, 11.024], [0.561, 7.948, 1.079], [12.908, 12.279, 3.298], [0.09, 3.746, 8.354], [4.494, 2.089, 2.531], [7.899, 8.878, 1.152], [12.982, 5.827, 12.109], [4.906, 6.36, 13.07]], "S": [[1.212, 5.787, 0.608], [10.367, 10.38, 9.546], [9.047, 0.578, 9.531], [7.105, 5.872, 12.696], [13.07, 9.292, 8.196], [2.829, 7.524, 7.032], [11.243, 3.626, 9.146], [1.563, 11.094, 2.974], [12.144, 11.929, 1.147], [4.23, 8.81, 7.879], [13.045, 7.757, 3.193], [4.446, 5.008, 5.073], [4.573, 13.118, 13.154], [11.934, 7.546, 13.166], [10.712, 10.333, 5.905], [12.877, 12.789, 8.824], [6.766, 10.83, 1.35], [10.12, 7.397, 7.592], [5.157, 6.835, 1.991], [5.161, 5.624, 9.774], [8.7, 0.105, 13.014], [9.174, 9.028, 3.005], [6.19, 2.664, 1.114], [6.802, 11.567, 11.086], [12.514, 0.385, 0.142], [6.332, 1.867, 10.939], [4.301, 13.161, 1.934], [3.563, 3.112, 12.09], [11.523, 4.167, 12.649], [2.229, 6.355, 8.651], [6.941, 6.401, 6.904], [5.066, 8.474, 12.16], [3.294, 9.307, 12.73], [0.845, 3.224, 10.439], [0.229, 6.037, 8.376], [1.242, 0.407, 12.899], [0.392, 1.109, 2.94], [8.342, 4.729, 9.603], [7.487, 9.752, 7.189], [7.723, 8.093, 10.103], [9.332, 9.836, 12.909], [5.848, 1.679, 4.346], [0.236, 10.662, 11.397]], "Si": [[7.901, 11.391, 12.919], [7.063, 6.112, 10.597], [10.979, 9.339, 7.786], [5.182, 1.878, 12.713], [8.049, 7.862, 7.986], [7.692, 0.237, 11.143], [12.475, 10.884, 9.523]], "Te": [[1.818, 8.9, 10.827], [1.609, 1.9, 5.03], [11.227, 3.697, 5.613], [3.152, 0.367, 8.725], [8.611, 6.835, 3.924], [2.452, 11.913, 6.643], [3.417, 2.692, 7.38], [10.077, 5.448, 2.036], [7.415, 1.009, 7.773], [11.126, 12.653, 6.571], [1.268, 9.235, 4.482], [3.305, 5.519, 2.977], [0.493, 4.417, 4.568], [6.614, 3.985, 4.585], [1.816, 2.644, 0.462], [8.678, 0.219, 5.443], [9.871, 2.993, 3.323], [4.959, 11.781, 5.531]]}}, "structure_relaxed_by_dft": {"cubic_cell_side_angstrom": 13.267, "positions_angstrom": {"As": [[6.618, 4.518, 8.559], [5.726, 8.592, 6.382], [11.064, 3.122, 10.799], [0.292, 8.022, 0.876], [12.826, 12.16, 2.902], [0.209, 3.839, 8.803], [4.42, 2.207, 2.485], [7.98, 9.255, 1.283], [12.434, 5.947, 12.116], [5.148, 6.229, 0.144]], "S": [[0.686, 5.796, 0.55], [11.178, 11.058, 9.771], [8.502, 0.612, 9.102], [7.398, 5.945, 13.101], [0.169, 9.406, 8.141], [2.784, 7.53, 7.212], [11.344, 4.63, 9.128], [1.487, 11.227, 2.006], [11.636, 11.95, 0.967], [4.285, 8.614, 8.117], [13.073, 8.13, 3.118], [4.278, 4.876, 5.092], [4.281, 13.071, 0.003], [11.544, 7.793, 13.107], [10.754, 10.647, 6.201], [0.457, 12.976, 8.611], [6.679, 11.139, 1.286], [10.543, 7.812, 8.009], [5.177, 7.034, 2.275], [5.417, 5.74, 10.057], [8.401, 0.298, 12.513], [9.512, 9.66, 2.921], [5.871, 2.745, 0.784], [6.486, 11.484, 10.903], [12.246, 0.182, 12.944], [5.62, 1.654, 10.636], [4.229, 13.254, 2.076], [2.97, 2.939, 12.069], [10.812, 4.434, 12.648], [2.92, 5.57, 7.85], [7.699, 6.102, 7.217], [5.15, 8.297, 12.427], [3.211, 8.699, 12.954], [0.059, 2.824, 10.803], [1.766, 5.378, 9.559], [1.029, 0.147, 12.893], [13.163, 1.08, 2.846], [8.226, 4.217, 10.134], [7.496, 9.547, 7.444], [8.214, 7.799, 10.428], [9.132, 10.066, 12.759], [6.015, 1.803, 4.162], [1.41, 10.853, 11.051]], "Si": [[7.645, 11.563, 12.713], [7.324, 5.947, 10.983], [11.32, 9.787, 8.041], [4.682, 1.805, 12.566], [8.408, 7.796, 8.302], [7.218, 0.215, 10.749], [0.033, 11.065, 9.473]], "Te": [[1.794, 8.428, 11.006], [1.591, 1.4, 4.934], [11.34, 3.711, 5.808], [2.929, 12.978, 8.508], [9.002, 7.746, 4.258], [2.537, 11.21, 6.098], [3.241, 2.122, 7.338], [10.223, 5.949, 2.485], [6.877, 0.896, 7.287], [11.05, 13.081, 6.338], [1.884, 9.398, 3.491], [3.261, 5.836, 3.089], [0.613, 3.972, 4.814], [6.528, 4.134, 4.532], [1.583, 2.262, 0.744], [8.707, 0.339, 5.155], [9.707, 3.494, 3.591], [5.005, 10.919, 5.114]]}}, "run_times": ["a learned potential's quench at 0.5 K/ps in LAMMPS, 4 melts to a run, 4 runs (399 to 401 atoms): 5,088 to 7,345 s each on 4 vCPUs (AMD EPYC).", "a learned potential's quench of 6 small cells in LAMMPS (79 atoms): 208 s on 4 vCPUs (AMD EPYC).", "r²SCAN-D3 relaxation, 6 runs (76 to 79 atoms): 162 to 400 s each on 16 vCPUs (AMD EPYC, Intel Xeon).", "r²SCAN-D3 single point, 6 runs (76 to 79 atoms): 11 to 25 s each on 16 vCPUs (Intel Xeon).", "HSE06 single point, 6 runs (76 to 79 atoms): 26 to 75 s each on 16 vCPUs (Intel Xeon)."]}